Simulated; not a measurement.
{"series": "Adsorption of ammonia and the primary amines, RNH2, on bare NiSi(010), in the setting Pnma, whose b is the shortest axis", "what_changes": "the group R", "about": "These values are gathered from the members' own records, and the series may have further members that aren't given here. A pair of members is compared in the methods that have both. The methods disagree on it if two put it in opposite orders, each by more than any stated margin, and it's otherwise too close to tell if one is within that margin. Signs are counted likewise. A percentage is null where the mean size is within the margin. Agreement between methods doesn't show that they're right.", "quantities": [{"quantity": "adsorption energy, in eV", "methods_and_checks": ["Plane-wave PAW DFT, with one adsorbate in a periodic slab's cell. A learned potential proposed the poses, r²SCAN+rVV10 relaxed the best, and the other functionals took its lowest structure, which they relaxed again on metals and left as it was elsewhere, so another form may be lower in them. Each value is for the lowest structure found in which the adsorbate stays whole, counted from the clean slab and the free adsorbate, and is negative for binding. A member that reacted in every start, or in effect in its lowest structure, is missing. Reactions weren't searched for and no barrier was calculated, so a member with no remark on a lower product may be only metastable too. Members can also differ in their cell, as each one's coverage shows, and unlike surfaces in their slab's thickness and in how fully they're ended."], "members": [{"member": "NH3", "note": "0.9 per nm²; N bonded to the surface's Si at 1.95 Å; counted from a metastable form of the clean slab; its class is unchecked against measurements", "r²SCAN+rVV10": -1.31, "rev-vdW-DF2": -1.13, "vdW-DF2": -0.74, "RPBE": -0.7}, {"member": "MeNH2", "note": "0.9 per nm²; N bonded to the surface's Si at 1.93 Å; counted from a metastable form of the clean slab; its class is unchecked against measurements", "r²SCAN+rVV10": -1.64, "rev-vdW-DF2": -1.44, "vdW-DF2": -1.01, "RPBE": -0.85}, {"member": "EtNH2", "note": "0.9 per nm²; N bonded to the surface's Si at 1.93 Å; counted from a metastable form of the clean slab; its class is unchecked against measurements", "r²SCAN+rVV10": -1.74, "rev-vdW-DF2": -1.5, "vdW-DF2": -1.04}, {"member": "tBuNH2", "note": "0.9 per nm²; N bonded to the surface's Si at 1.93 Å; counted from a metastable form of the clean slab; its class is unchecked against measurements", "r²SCAN+rVV10": -1.83, "rev-vdW-DF2": -1.58, "vdW-DF2": -1.07}, {"member": "aniline", "note": "0.9 per nm²; C bonded to the surface's Ni at 2.11 Å; counted from a metastable form of the clean slab; its class is unchecked against measurements; its own record has a doubt", "r²SCAN+rVV10": -2.29, "rev-vdW-DF2": -1.9, "vdW-DF2": -0.14}], "agreement": {"margin": 0.05, "all methods": {"on_each_member's_sign": {"agree": 5, "disagree": 0}, "on_each_pair's_order": {"agree": 4, "disagree": 4, "too_close_to_tell": 2}}, "rev-vdW-DF2 against r²SCAN+rVV10": {"on_each_member's_sign": {"agree": 5, "disagree": 0}, "on_each_pair's_order": {"agree": 10, "disagree": 0}, "mean_difference": 0.252, "mean_absolute_difference_as_percent_of_the_mean_size": 14.3, "mean_absolute_difference_in_changes_between_members_as_percent_of_their_mean_size": 21.9}, "vdW-DF2 against r²SCAN+rVV10": {"on_each_member's_sign": {"agree": 5, "disagree": 0}, "on_each_pair's_order": {"agree": 4, "disagree": 4, "too_close_to_tell": 2}, "mean_difference": 0.962, "mean_absolute_difference_as_percent_of_the_mean_size": 54.6, "mean_absolute_difference_in_changes_between_members_as_percent_of_their_mean_size": 153.0}, "RPBE against r²SCAN+rVV10": {"on_each_member's_sign": {"agree": 2, "disagree": 0}, "on_each_pair's_order": {"agree": 1, "disagree": 0}, "mean_difference": 0.7, "mean_absolute_difference_as_percent_of_the_mean_size": 47.5, "mean_absolute_difference_in_changes_between_members_as_percent_of_their_mean_size": 54.5}}}]}